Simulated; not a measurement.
{"material": "P6₃/mmc PdTe(10-10) on R-3m CdCN₂(01-12)", "family": "metals on semiconductors and insulators", "design": {"substrate": "CdCN2", "film": "PdTe", "fit": 1}, "method": "One abrupt interface between two stoichiometric slabs in vacuum, at 0 K, with the film strained to the substrate. Indices are on the axes of each space group's standard setting. Each crystal was relaxed beforehand in r²SCAN+rVV10 in VASP. The learned potential PET-MAD ranked its faces and endings, and with D3 chose the arrangement, and but for magnetic metals and some other magnets set the film's thinning and inner displacements and each slab's far face, which DFT holds as they are. r²SCAN+rVV10 in our DFT code (PAW, 480 eV, dipole correction) relaxed up to 6 Å on each side of the interface, and the same atoms of each slab alone, for up to three pairs of endings. The values are those of the pair with the highest work of separation less the cost of its two cuts, which is the potential's less what the bare slabs gain in DFT. Band edges are those of the unstrained bulk crystals in HSE06, plus any spin–orbit shift from r²SCAN in VASP, lined up by the atoms' potentials in each slab's middle, and followed to the interface along any field there.", "check_against_measurements": {"summary": "The barriers were compared with published measurements on 249 pairs, whatever face was measured and with a pair's two barriers related by its measured gap, and were 0.45 eV off for electrons and 0.53 for holes (root mean square), with the largest misses on wide gaps. Their differences between two substrates under one metal beat predicting none, though for electrons only narrowly without the gaps of over 5 eV, but those between two metals on one substrate didn't: they were 0.44 eV off against 0.38, though 70% of those measured at 0.2 eV or more had the right sign. The works were compared with those of 62 pairs, mostly from liquid drops on ceramics or glass and then raised by 28% (the median by which the solid metals' calculated surface energies exceed their liquids' measured surface tensions), and were 0.76 J/m² too high on average, most of all on nitrides, SiC and diamond, and their differences were worse than predicting none (1.04 against 0.54 J/m²). The dipole is unchecked. Where two metals' barriers were calculated to differ by 0.65 eV or more, the measured difference was typically a third of that, so a ranking of metals is the calculation's, and may not hold in real contacts. The 25 electron barriers that were calculated at 0.6 eV or less, with 1.5 eV or more for holes, were 0.5 eV too low on average. About a fifth of the library was added after this comparison: most of its magnets, ordered alloys and semimetals, every crystal of over 24 atoms, and those with Pr, Nd or a noble gas. Eleven electron barriers with those metals, seven of them Cr's, were then 0.77 eV off, or 0.43 without Cr on BN, which was 2.2 eV too low. Three more were stopped unfinished.", "properties": {"electron barrier": {"bar": "missed, with an error in a change of substrate of 0.63 eV, against a bar of 0.40 and 1.31 for predicting no change", "least_change_taken_as_resolved": "0.65 eV"}, "hole barrier": {"bar": "missed, with an error in a change of substrate of 0.80 eV, against a bar of 0.40 and 1.71 for predicting no change", "least_change_taken_as_resolved": "0.8 eV"}}, "failed": {"a barrier's change between two metals on one substrate": "an error of 0.44 eV, against a bar of 0.40 and 0.38 for predicting no change", "work of separation": "an error in a change of 1.04 J/m², against a bar of 0.45 and 0.54 for predicting no change"}}, "known_limit": "Against measurements of liquid metals on crystals with a gap, this method's works of separation did worse than predicting no change. They are those of ideal, clean faces, and can be many times the measured ones, above all on diamond, SiC and nitrides. Our DFT code often warns that a k-mesh, which is shifted off Γ, lacks the crystal's symmetry. For 107 bulk crystals with that warning, the HSE06 gaps were within 0.1 eV of VASP's. Its effect on the slabs is untested.", "warnings": ["Nothing tests how far the two crystals would react in time, or whether this interface could be grown. Other faces, endings or oxygen contents can give very different values."], "substrate": {"formula": "CdCN2", "space_group": "R-3m", "lattice_lengths_A": [3.533, 3.533, 14.586], "face": "(01-12)", "cells_in_the_ending": 1, "outer_planes_before_relaxing": "N, CdC at 0.5 Å, N at 1.0 Å, N at 2.8 Å", "on_the_relaxed_bare_face": "each element's outermost atom lies at a depth of 0.0 Å for N, 0.3 Å for C and 0.4 Å for Cd", "hse06_gap_eV": 3.6, "r2scan_rvv10_gap_without_spin_orbit_coupling_eV": 2.73, "spin_orbit_coupling_included": true, "bare_ionisation_energy_eV": 5.7, "bare_electron_affinity_eV": 2.11}, "film": {"formula": "PdTe", "space_group": "P6_3/mmc", "lattice_lengths_A": [4.17, 4.17, 5.708], "face": "(10-10)", "cells_in_the_ending": 1, "outer_planes_before_relaxing": "Te, Pd₂ at 1.2 Å, Te at 2.4 Å", "on_the_relaxed_bare_face": "each element's outermost atom lies at a depth of 0.0 Å for Te and 1.1 Å for Pd", "note": "The lattice lengths are the unstrained crystal's, and the bare levels the strained film's.", "bare_work_function_eV": 5.02}, "fit": "3 cells of PdTe(10-10) on 4 of CdCN₂(01-12), with [1-21-3] along [2-1-10], in 74.5 Å² and 160 atoms; the film is strained by +4.9% and −0.5% in the plane and −2.9% along its normal", "values": {"electron_barrier_eV": 2.92, "hole_barrier_eV": 0.67, "work_of_separation_J_per_m2": 0.37, "shortest_distance_across_A": 3.0, "interface_dipole_eV": -0.01}, "standard_errors": {}, "definitions": {"electron_barrier_eV": "The substrate's conduction edge less the Fermi level.", "hole_barrier_eV": "The Fermi level less the substrate's valence edge.", "work_of_separation_J_per_m2": "The energy to part the interface into two relaxed slabs, with the film still strained.", "shortest_distance_across_A": "The shortest distance between an atom of the substrate and one of the film.", "interface_dipole_eV": "How far joining raises the film's levels against the substrate's, from where a common vacuum level puts them."}, "search": ["the learned potential PET-MAD, with D3's dispersion, relaxed 32 placings, and has a work of separation of 0.31 J/m² for this one", "CdCN₂ ends, before relaxing and in one cell of its face, in N, CdC at 0.5 Å, N at 1.0 Å, N at 2.8 Å", "PdTe ends, before relaxing and in one cell of its face, in Te, Pd₂ at 1.2 Å, Te at 2.4 Å"], "other_endings": [], "bonding": "shortest distance across 3.00 Å (Te–N, the film's atom first); contacts within 1.17 times their covalent radii and 0.7 Å of both atoms' shortest: Te–Cd 2.7 per nm² at 3.14–3.18 Å", "structure": {"cell_A": [[7.066, 0.0, 0.0], [0.0, 10.545, 0.0], [0.0, 0.0, 46.08]], "symbols": "N Cd C N N Cd C N N Cd C N N Cd C N N Cd C N N Cd C N N Cd C N N Cd C N N Cd C N N Cd C N N Cd C N N Cd C N N Cd C N N Cd C N N Cd C N N Cd C N N Cd C N N Cd C N N Cd C N N Cd C N N Cd C N N Cd C N N Cd C N N Cd C N N Cd C N N Cd C N N Cd C N N Cd C N Te Pd Pd Te Te Pd Pd Te Te Pd Pd Te Te Pd Pd Te Te Pd Pd Te Te Pd Pd Te Te Pd Pd Te Te Pd Pd Te Te Pd Pd Te Te Pd Pd Te Te Pd Pd Te Te Pd Pd Te", "substrate_atoms": 112, "positions_from_the_learned_potential_A": [[1.77, 1.88, 6.7], [0.0, 3.27, 7.1], [1.77, 0.7, 7.01], [1.77, 4.78, 7.35], [3.53, 3.13, 9.45], [1.77, 4.62, 9.79], [7.07, 1.98, 9.86], [0.0, 0.82, 10.27], [1.77, 4.31, 12.15], [0.0, 0.54, 12.62], [1.77, 3.17, 12.62], [1.77, 2.04, 13.1], [3.53, 0.22, 14.97], [1.77, 1.72, 15.45], [0.0, 4.36, 15.45], [0.0, 3.22, 15.92], [1.77, 1.4, 17.79], [0.0, 2.91, 18.27], [1.77, 0.27, 18.27], [1.77, 4.41, 18.74], [3.52, 2.63, 20.62], [1.74, 4.1, 21.08], [0.01, 1.46, 21.07], [0.03, 0.32, 21.5], [1.71, 3.9, 23.51], [0.06, 0.09, 23.91], [1.76, 2.7, 23.82], [1.82, 1.52, 24.11], [1.77, 7.15, 6.7], [0.0, 8.54, 7.1], [1.77, 5.98, 7.01], [1.77, 10.06, 7.35], [3.53, 8.4, 9.45], [1.77, 9.89, 9.79], [7.07, 7.25, 9.86], [0.0, 6.09, 10.27], [1.77, 9.58, 12.15], [0.0, 5.81, 12.62], [1.77, 8.45, 12.62], [1.77, 7.31, 13.1], [3.53, 5.49, 14.97], [1.77, 6.99, 15.45], [0.0, 9.63, 15.45], [0.0, 8.5, 15.92], [1.77, 6.68, 17.79], [0.0, 8.18, 18.27], [1.77, 5.54, 18.27], [1.77, 9.68, 18.74], [3.56, 7.89, 20.62], [1.78, 9.36, 21.09], [7.06, 6.74, 21.05], [7.05, 5.59, 21.47], [1.86, 9.11, 23.45], [7.01, 5.41, 23.86], [1.8, 7.94, 23.85], [1.73, 6.8, 24.25], [5.3, 1.88, 6.7], [3.54, 3.27, 7.1], [5.3, 0.7, 7.01], [5.3, 4.78, 7.35], [7.06, 3.13, 9.45], [5.3, 4.62, 9.79], [3.53, 1.98, 9.86], [3.53, 0.82, 10.27], [5.3, 4.31, 12.15], [3.53, 0.54, 12.62], [5.3, 3.17, 12.62], [5.3, 2.04, 13.1], [7.07, 0.22, 14.97], [5.3, 1.72, 15.45], [3.53, 4.36, 15.45], [3.53, 3.22, 15.92], [5.3, 1.4, 17.79], [3.53, 2.91, 18.27], [5.3, 0.27, 18.27], [5.3, 4.41, 18.74], [7.05, 2.61, 20.63], [5.28, 4.1, 21.11], [3.54, 1.47, 21.03], [3.56, 0.32, 21.44], [5.27, 3.9, 23.53], [3.58, 0.15, 23.8], [5.32, 2.71, 23.88], [5.37, 1.55, 24.22], [5.3, 7.15, 6.7], [3.54, 8.54, 7.1], [5.3, 5.98, 7.01], [5.3, 10.06, 7.35], [7.06, 8.4, 9.45], [5.3, 9.89, 9.79], [3.53, 7.25, 9.86], [3.53, 6.09, 10.27], [5.3, 9.58, 12.15], [3.53, 5.81, 12.62], [5.3, 8.45, 12.62], [5.3, 7.31, 13.1], [7.07, 5.49, 14.97], [5.3, 6.99, 15.45], [3.53, 9.63, 15.45], [3.53, 8.5, 15.92], [5.3, 6.68, 17.79], [3.53, 8.18, 18.27], [5.3, 5.54, 18.27], [5.3, 9.68, 18.74], [0.0, 7.89, 20.63], [5.32, 9.39, 21.08], [3.53, 6.73, 21.03], [3.5, 5.58, 21.43], [5.33, 9.25, 23.53], [3.46, 5.36, 23.82], [5.24, 8.03, 23.74], [5.18, 6.83, 23.9], [2.33, 6.14, 39.38], [2.37, 8.79, 38.22], [4.64, 7.01, 38.23], [7.04, 7.9, 37.28], [3.5, 7.9, 35.9], [1.14, 7.03, 34.82], [3.51, 5.26, 34.82], [5.86, 6.14, 33.67], [2.33, 6.14, 32.48], [2.34, 8.78, 31.31], [4.67, 7.04, 31.32], [7.04, 7.89, 30.24], [3.51, 7.92, 28.86], [1.1, 7.02, 27.91], [3.54, 5.29, 27.88], [5.96, 5.97, 26.8], [4.68, 9.66, 39.38], [4.72, 1.76, 38.22], [6.99, 10.52, 38.23], [2.32, 0.87, 37.28], [5.86, 0.87, 35.9], [3.49, 0.0, 34.82], [5.87, 8.77, 34.82], [1.15, 9.65, 33.67], [4.68, 9.65, 32.48], [4.69, 1.73, 31.33], [7.03, 0.01, 31.32], [2.34, 0.87, 30.25], [5.83, 0.87, 28.86], [3.45, 10.54, 27.84], [5.91, 8.81, 27.93], [1.05, 9.78, 26.76], [7.04, 2.63, 39.38], [0.01, 5.28, 38.22], [2.28, 3.49, 38.23], [4.68, 4.39, 37.28], [1.15, 4.38, 35.9], [5.85, 3.52, 34.82], [1.16, 1.74, 34.82], [3.51, 2.62, 33.67], [7.04, 2.62, 32.48], [7.05, 5.25, 31.33], [2.31, 3.52, 31.34], [4.67, 4.39, 30.27], [1.17, 4.39, 28.86], [5.82, 3.47, 27.95], [1.18, 1.79, 27.93], [3.49, 2.69, 26.78]], "relaxed_positions_A": [[1.77, 1.88, 6.7], [0.0, 3.27, 7.1], [1.77, 0.7, 7.01], [1.77, 4.78, 7.35], [3.53, 3.13, 9.45], [1.77, 4.62, 9.79], [7.07, 1.98, 9.86], [0.0, 0.82, 10.27], [1.77, 4.31, 12.15], [0.0, 0.54, 12.62], [1.77, 3.17, 12.62], [1.77, 2.04, 13.1], [3.53, 0.22, 14.97], [1.77, 1.72, 15.45], [0.0, 4.36, 15.45], [0.0, 3.22, 15.92], [1.77, 1.4, 17.79], [0.0, 2.91, 18.27], [1.77, 0.27, 18.27], [1.77, 4.41, 18.74], [3.52, 2.62, 20.62], [1.74, 4.1, 21.08], [0.01, 1.46, 21.07], [0.03, 0.32, 21.52], [1.72, 3.88, 23.48], [0.05, 0.1, 23.9], [1.77, 2.69, 23.81], [1.83, 1.51, 24.14], [1.77, 7.15, 6.7], [0.0, 8.54, 7.1], [1.77, 5.98, 7.01], [1.77, 10.06, 7.35], [3.53, 8.4, 9.45], [1.77, 9.89, 9.79], [7.07, 7.25, 9.86], [0.0, 6.09, 10.27], [1.77, 9.58, 12.15], [0.0, 5.81, 12.62], [1.77, 8.45, 12.62], [1.77, 7.31, 13.1], [3.53, 5.49, 14.97], [1.77, 6.99, 15.45], [0.0, 9.63, 15.45], [0.0, 8.5, 15.92], [1.77, 6.68, 17.79], [0.0, 8.18, 18.27], [1.77, 5.54, 18.27], [1.77, 9.68, 18.74], [3.57, 7.89, 20.62], [1.79, 9.36, 21.1], [7.06, 6.74, 21.06], [7.06, 5.59, 21.49], [1.85, 9.08, 23.44], [7.04, 5.39, 23.85], [1.8, 7.92, 23.87], [1.74, 6.78, 24.3], [5.3, 1.88, 6.7], [3.54, 3.27, 7.1], [5.3, 0.7, 7.01], [5.3, 4.78, 7.35], [7.06, 3.13, 9.45], [5.3, 4.62, 9.79], [3.53, 1.98, 9.86], [3.53, 0.82, 10.27], [5.3, 4.31, 12.15], [3.53, 0.54, 12.62], [5.3, 3.17, 12.62], [5.3, 2.04, 13.1], [7.07, 0.22, 14.97], [5.3, 1.72, 15.45], [3.53, 4.36, 15.45], [3.53, 3.22, 15.92], [5.3, 1.4, 17.79], [3.53, 2.91, 18.27], [5.3, 0.27, 18.27], [5.3, 4.41, 18.74], [7.05, 2.6, 20.62], [5.29, 4.1, 21.11], [3.54, 1.47, 21.04], [3.56, 0.32, 21.47], [5.27, 3.9, 23.51], [3.58, 0.13, 23.82], [5.32, 2.71, 23.87], [5.36, 1.56, 24.24], [5.3, 7.15, 6.7], [3.54, 8.54, 7.1], [5.3, 5.98, 7.01], [5.3, 10.06, 7.35], [7.06, 8.4, 9.45], [5.3, 9.89, 9.79], [3.53, 7.25, 9.86], [3.53, 6.09, 10.27], [5.3, 9.58, 12.15], [3.53, 5.81, 12.62], [5.3, 8.45, 12.62], [5.3, 7.31, 13.1], [7.07, 5.49, 14.97], [5.3, 6.99, 15.45], [3.53, 9.63, 15.45], [3.53, 8.5, 15.92], [5.3, 6.68, 17.79], [3.53, 8.18, 18.27], [5.3, 5.54, 18.27], [5.3, 9.68, 18.74], [0.0, 7.89, 20.62], [5.33, 9.39, 21.09], [3.53, 6.73, 21.04], [3.5, 5.59, 21.47], [5.33, 9.24, 23.53], [3.47, 5.36, 23.83], [5.25, 8.02, 23.78], [5.2, 6.83, 23.98], [2.32, 6.14, 39.36], [2.36, 8.79, 38.2], [4.63, 7.01, 38.2], [7.03, 7.9, 37.26], [3.5, 7.9, 35.88], [1.13, 7.03, 34.8], [3.51, 5.25, 34.8], [5.86, 6.14, 33.65], [2.32, 6.14, 32.46], [2.34, 8.78, 31.26], [4.67, 7.02, 31.26], [7.04, 7.89, 30.21], [3.5, 7.92, 28.83], [1.13, 7.02, 27.86], [3.5, 5.26, 27.85], [5.92, 6.0, 26.77], [4.68, 9.65, 39.36], [4.72, 1.76, 38.2], [6.99, 10.52, 38.2], [2.32, 0.87, 37.26], [5.85, 0.87, 35.88], [3.48, -0.0, 34.8], [5.86, 8.77, 34.8], [1.15, 9.65, 33.65], [4.68, 9.65, 32.46], [4.69, 1.76, 31.27], [7.01, -0.01, 31.27], [2.32, 0.88, 30.22], [5.83, 0.87, 28.83], [3.47, 10.57, 27.82], [5.88, 8.82, 27.88], [1.07, 9.77, 26.74], [7.03, 2.62, 39.36], [0.01, 5.28, 38.2], [2.28, 3.49, 38.2], [4.67, 4.38, 37.26], [1.14, 4.38, 35.88], [5.84, 3.51, 34.8], [1.15, 1.74, 34.8], [3.5, 2.62, 33.65], [7.03, 2.62, 32.46], [7.05, 5.26, 31.28], [2.3, 3.5, 31.29], [4.67, 4.38, 30.22], [1.15, 4.4, 28.83], [5.84, 3.49, 27.89], [1.14, 1.79, 27.89], [3.48, 2.69, 26.79]], "largest_force_eV_per_A": 0.076}, "run_times": ["structure search with the learned potential PET-MAD and D3 (160 atoms): 616 s on 16 vCPUs (AMD EPYC).", "r²SCAN+rVV10 potentials and edges of a bulk crystal in our DFT code (4 atoms): 4 s on 16 vCPUs (AMD EPYC).", "HSE06 band edges of a bulk crystal in our DFT code (4 atoms): 6 s on 16 vCPUs (AMD EPYC).", "r²SCAN+rVV10 relaxation of a slab in our DFT code, 3 runs (48 to 160 atoms): 29 to 355 s each on 16 vCPUs (AMD EPYC).", "r²SCAN+rVV10 single point of a slab in our DFT code (160 atoms): 293 s on 60 vCPUs (Intel Xeon).", "r²SCAN+rVV10 single point of a slab in our DFT code, 2 runs (48 to 112 atoms): 95 to 132 s each on 16 vCPUs (AMD EPYC)."]}